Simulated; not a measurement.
{"series": "Adsorption of ammonia and the primary amines, RNH2, on fluorinated monoclinic HfO₂(-111), with 18.3 F per nm²", "what_changes": "the group R", "about": "These values are gathered from the members' own records, and the series may have further members that aren't given here. A pair of members is compared in the methods that have both. The methods disagree on it if two put it in opposite orders, each by more than any stated margin, and it's otherwise too close to tell if one is within that margin. Signs are counted likewise. A percentage is null where the mean size is within the margin. Agreement between methods doesn't show that they're right.", "quantities": [{"quantity": "adsorption energy, in eV", "methods_and_checks": ["Plane-wave PAW DFT, with one adsorbate in a periodic slab's cell. A learned potential proposed the poses, r²SCAN+rVV10 relaxed the best, and the other functionals took its lowest structure, which they relaxed again on metals and left as it was elsewhere, so another form may be lower in them. Each value is for the lowest structure found in which the adsorbate stays whole, counted from the clean slab and the free adsorbate, and is negative for binding. A member that reacted in every start, or in effect in its lowest structure, is missing. Reactions weren't searched for and no barrier was calculated, so a member with no remark on a lower product may be only metastable too. Members can also differ in their cell, as each one's coverage shows, and unlike surfaces in their slab's thickness and in how fully they're ended."], "members": [{"member": "NH3", "note": "0.8 per nm²; N bonded to the surface's Hf at 2.36 Å, hydrogen-bonded, with 1 Hf–F bond of the slab opened; counted from a metastable form of the clean slab; its class is unchecked against measurements", "r²SCAN+rVV10": -1.42, "rev-vdW-DF2": -1.23, "RPBE-D3": -1.08, "HSE06-D3": -1.43, "ωB97M-V": -1.42}, {"member": "MeNH2", "note": "0.8 per nm²; N bonded to the surface's Hf at 2.36 Å, hydrogen-bonded, with 1 Hf–F bond of the slab opened; counted from a metastable form of the clean slab; its class is unchecked against measurements", "r²SCAN+rVV10": -1.65, "rev-vdW-DF2": -1.42, "RPBE-D3": -1.29, "HSE06-D3": -1.63, "ωB97M-V": -1.65}, {"member": "EtNH2", "note": "0.8 per nm²; N bonded to the surface's Hf at 2.35 Å, hydrogen-bonded, with 1 Hf–F bond of the slab opened; counted from a metastable form of the clean slab; its class is unchecked against measurements", "r²SCAN+rVV10": -1.72, "rev-vdW-DF2": -1.48, "RPBE-D3": -1.36, "HSE06-D3": -1.72, "ωB97M-V": -1.73}, {"member": "tBuNH2", "note": "0.8 per nm²; N bonded to the surface's Hf at 2.34 Å, hydrogen-bonded, with 1 Hf–F bond of the slab opened; counted from a metastable form of the clean slab; its class is unchecked against measurements", "r²SCAN+rVV10": -1.54, "rev-vdW-DF2": -1.26, "RPBE-D3": -1.01, "HSE06-D3": -1.54, "ωB97M-V": -1.64}, {"member": "aniline", "note": "0.8 per nm²; N bonded to the surface's Hf at 2.36 Å, hydrogen-bonded, with 3 Hf–O and 6 Hf–F bonds of the slab opened; counted from a metastable form of the clean slab; its class is unchecked against measurements", "r²SCAN+rVV10": -1.57, "rev-vdW-DF2": -1.51, "RPBE-D3": -1.82, "HSE06-D3": -1.77, "ωB97M-V": -1.69}], "agreement": {"margin": 0.05, "all methods": {"on_each_member's_sign": {"agree": 5, "disagree": 0}, "on_each_pair's_order": {"agree": 5, "disagree": 3, "too_close_to_tell": 2}}, "rev-vdW-DF2 against r²SCAN+rVV10": {"on_each_member's_sign": {"agree": 5, "disagree": 0}, "on_each_pair's_order": {"agree": 6, "disagree": 1, "too_close_to_tell": 3}, "mean_difference": 0.2, "mean_absolute_difference_as_percent_of_the_mean_size": 12.7, "mean_absolute_difference_in_changes_between_members_as_percent_of_their_mean_size": 69.0}, "RPBE-D3 against r²SCAN+rVV10": {"on_each_member's_sign": {"agree": 5, "disagree": 0}, "on_each_pair's_order": {"agree": 6, "disagree": 3, "too_close_to_tell": 1}, "mean_difference": 0.268, "mean_absolute_difference_as_percent_of_the_mean_size": 23.3, "mean_absolute_difference_in_changes_between_members_as_percent_of_their_mean_size": 222.5}, "HSE06-D3 against r²SCAN+rVV10": {"on_each_member's_sign": {"agree": 5, "disagree": 0}, "on_each_pair's_order": {"agree": 7, "disagree": 1, "too_close_to_tell": 2}, "mean_difference": -0.038, "mean_absolute_difference_as_percent_of_the_mean_size": 2.9, "mean_absolute_difference_in_changes_between_members_as_percent_of_their_mean_size": 63.4}, "ωB97M-V against r²SCAN+rVV10": {"on_each_member's_sign": {"agree": 5, "disagree": 0}, "on_each_pair's_order": {"agree": 6, "disagree": 0, "too_close_to_tell": 4}, "mean_difference": -0.046, "mean_absolute_difference_as_percent_of_the_mean_size": 2.9, "mean_absolute_difference_in_changes_between_members_as_percent_of_their_mean_size": 47.9}}}]}